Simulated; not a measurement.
{"material": "Pm-3m HoHg(110) on F-43m InSb(110)", "family": "metals on semiconductors and insulators", "design": {"substrate": "InSb", "film": "HoHg", "fit": 1}, "method": "One abrupt interface between two stoichiometric slabs in vacuum, at 0 K, with the film strained to the substrate. Indices are on the axes of each space group's standard setting. Each crystal was relaxed beforehand in r²SCAN+rVV10 in VASP. The learned potential PET-MAD ranked its faces and endings, and with D3 chose the arrangement, and but for magnetic metals and some other magnets set the film's thinning and inner displacements and each slab's far face, which DFT holds as they are. r²SCAN+rVV10 in our DFT code (PAW, 480 eV, dipole correction) relaxed up to 6 Å on each side of the interface, and the same atoms of each slab alone, for up to three pairs of endings. The values are those of the pair with the highest work of separation less the cost of its two cuts, which is the potential's less what the bare slabs gain in DFT. Band edges are those of the unstrained bulk crystals in HSE06, plus any spin–orbit shift from r²SCAN in VASP, lined up by the atoms' potentials in each slab's middle, and followed to the interface along any field there.", "check_against_measurements": {"summary": "The barriers were compared with published measurements on 249 pairs, whatever face was measured and with a pair's two barriers related by its measured gap, and were 0.45 eV off for electrons and 0.53 for holes (root mean square), with the largest misses on wide gaps. Their differences between two substrates under one metal beat predicting none, though for electrons only narrowly without the gaps of over 5 eV, but those between two metals on one substrate didn't: they were 0.44 eV off against 0.38, though 70% of those measured at 0.2 eV or more had the right sign. The works were compared with those of 62 pairs, mostly from liquid drops on ceramics or glass and then raised by 28% (the median by which the solid metals' calculated surface energies exceed their liquids' measured surface tensions), and were 0.76 J/m² too high on average, most of all on nitrides, SiC and diamond, and their differences were worse than predicting none (1.04 against 0.54 J/m²). The dipole is unchecked. Where two metals' barriers were calculated to differ by 0.65 eV or more, the measured difference was typically a third of that, so a ranking of metals is the calculation's, and may not hold in real contacts. The 25 electron barriers that were calculated at 0.6 eV or less, with 1.5 eV or more for holes, were 0.5 eV too low on average. About a fifth of the library was added after this comparison: most of its magnets, ordered alloys and semimetals, every crystal of over 24 atoms, and those with Pr, Nd or a noble gas. Eleven electron barriers with those metals, seven of them Cr's, were then 0.77 eV off, or 0.43 without Cr on BN, which was 2.2 eV too low. Three more were stopped unfinished.", "properties": {"electron barrier": {"bar": "missed, with an error in a change of substrate of 0.63 eV, against a bar of 0.40 and 1.31 for predicting no change", "least_change_taken_as_resolved": "0.65 eV"}, "hole barrier": {"bar": "missed, with an error in a change of substrate of 0.80 eV, against a bar of 0.40 and 1.71 for predicting no change", "least_change_taken_as_resolved": "0.8 eV"}}, "failed": {"a barrier's change between two metals on one substrate": "an error of 0.44 eV, against a bar of 0.40 and 0.38 for predicting no change", "work of separation": "an error in a change of 1.04 J/m², against a bar of 0.45 and 0.54 for predicting no change"}}, "known_limit": "Against measurements of liquid metals on crystals with a gap, this method's works of separation did worse than predicting no change. They are those of ideal, clean faces, and can be many times the measured ones, above all on diamond, SiC and nitrides. Where our DFT code holds a lanthanide's 4f shell in the core, it uses pslibrary's PAW files with an added f projector. That projector was set by agreement with VASP, so a repeat in VASP isn't wholly independent. Our DFT code often warns that a k-mesh, which is shifted off Γ, lacks the crystal's symmetry. For 107 bulk crystals with that warning, the HSE06 gaps were within 0.1 eV of VASP's. Its effect on the slabs is untested.", "warnings": ["The 4f electrons of Ho are held in the core, as for a trivalent atom, by pslibrary's PAW files with an added f projector that was set by agreement with VASP.", "Nothing tests how far the two crystals would react in time, or whether this interface could be grown. Other faces, endings or oxygen contents can give very different values."], "caution": "Some of these results are doubtful; see the notes after them.", "substrate": {"formula": "InSb", "space_group": "F-43m", "lattice_lengths_A": [6.528, 6.528, 6.528], "face": "(110)", "cells_in_the_ending": 1, "outer_planes_before_relaxing": "InSb, InSb at 2.3 Å", "on_the_relaxed_bare_face": "each element's outermost atom lies at a depth of 0.0 Å for Sb and 0.8 Å for In", "hse06_gap_eV": 0.09, "r2scan_rvv10_gap_without_spin_orbit_coupling_eV": 0.09, "spin_orbit_coupling_included": true, "bare_ionisation_energy_eV": 4.59, "bare_electron_affinity_eV": 4.5}, "film": {"formula": "HoHg", "space_group": "Pm-3m", "lattice_lengths_A": [3.66, 3.66, 3.66], "face": "(110)", "cells_in_the_ending": 1, "outer_planes_before_relaxing": "HoHg, HoHg at 2.6 Å", "on_the_relaxed_bare_face": "each element's outermost atom lies at a depth of 0.0 Å for Ho and 0.0 Å for Hg", "note": "The lattice lengths are the unstrained crystal's, and the bare levels the strained film's.", "bare_work_function_eV": 3.76}, "fit": "3 cells of HoHg(110) on 2 of InSb(110), with [1-11] along [001], in 60.3 Å² and 70 atoms; the film is strained by +3.0% and +3.0% in the plane and −2.3% along its normal", "values": {"electron_barrier_eV": -0.24, "hole_barrier_eV": 0.33, "work_of_separation_J_per_m2": 1.54, "shortest_distance_across_A": 2.84, "interface_dipole_eV": -0.5}, "standard_errors": {"electron_barrier_eV": 0.24, "hole_barrier_eV": 0.24, "interface_dipole_eV": 0.24}, "definitions": {"electron_barrier_eV": "The substrate's conduction edge less the Fermi level.", "hole_barrier_eV": "The Fermi level less the substrate's valence edge.", "work_of_separation_J_per_m2": "The energy to part the interface into two relaxed slabs, with the film still strained.", "shortest_distance_across_A": "The shortest distance between an atom of the substrate and one of the film.", "interface_dipole_eV": "How far joining raises the film's levels against the substrate's, from where a common vacuum level puts them.", "standard_errors": "Rough allowances for tied endings, a field in a slab, charge in r²SCAN's bands or a semimetal's gap on the k-mesh. They aren't statistical, and leave out the method's own error."}, "search": ["the learned potential PET-MAD, with D3's dispersion, relaxed 32 placings, and has a work of separation of 1.55 J/m² for this one", "InSb ends, before relaxing and in one cell of its face, in InSb, InSb at 2.3 Å", "HoHg ends, before relaxing and in one cell of its face, in HoHg, HoHg at 2.6 Å", "the potential has no spin, and was given Y in place of Ho"], "other_endings": [], "bonding": "shortest distance across 2.84 Å (Hg–In, the film's atom first); contacts within 1.17 times their covalent radii and 0.7 Å of both atoms' shortest: Hg–In 3.3 per nm² at 2.84–3.04 Å, Hg–Sb 1.7 per nm² at 2.97 Å, Ho–Sb 6.6 per nm² at 3.13–3.35 Å, Ho–In 5.0 per nm² at 3.14–3.43 Å", "structure": {"cell_A": [[0.0, 6.528, 0.0], [-9.231, 0.0, 0.0], [0.0, 0.0, 48.0]], "symbols": "In Sb In Sb In Sb In Sb In Sb In Sb In Sb In Sb In Sb In Sb In Sb In Sb In Sb In Sb In Sb In Sb In Sb In Sb In Sb In Sb Ho Hg Ho Hg Ho Hg Ho Hg Ho Hg Ho Hg Ho Hg Ho Hg Ho Hg Ho Hg Ho Hg Ho Hg Ho Hg Ho Hg Ho Hg", "substrate_atoms": 40, "positions_from_the_learned_potential_A": [[-2.31, 3.73, 7.89], [-4.62, 5.1, 7.08], [-4.61, 6.47, 9.58], [-2.3, 1.58, 9.67], [-2.31, 3.26, 11.94], [-4.62, 4.9, 11.94], [-4.62, 0.0, 14.25], [-2.31, 1.63, 14.25], [-2.31, 3.26, 16.56], [-4.62, 4.9, 16.56], [-4.62, 0.0, 18.87], [-2.31, 1.63, 18.87], [-2.31, 3.26, 21.18], [-4.62, 4.9, 21.18], [-4.62, 0.0, 23.48], [-2.31, 1.63, 23.48], [-2.29, 3.22, 25.83], [-4.6, 4.88, 25.77], [-4.81, 6.31, 28.16], [-2.39, 1.56, 28.21], [-6.93, 3.73, 7.89], [-9.23, 5.1, 7.08], [-9.22, 6.47, 9.58], [-6.92, 1.58, 9.67], [-6.92, 3.26, 11.94], [0.0, 4.9, 11.94], [0.0, 0.0, 14.25], [-6.92, 1.63, 14.25], [-6.92, 3.26, 16.56], [0.0, 4.9, 16.56], [0.0, 0.0, 18.87], [-6.92, 1.63, 18.87], [-6.92, 3.26, 21.18], [0.0, 4.9, 21.18], [0.0, 0.0, 23.48], [-6.92, 1.63, 23.48], [-6.93, 3.31, 25.71], [-0.01, 4.91, 25.79], [-9.07, 6.39, 28.2], [-6.95, 1.92, 28.17], [-1.84, 6.26, 40.88], [-1.84, 2.99, 40.92], [-0.29, 1.9, 38.35], [-3.38, 0.82, 38.36], [-1.83, 6.25, 35.78], [-1.83, 2.99, 35.78], [-0.3, 1.95, 33.23], [-3.39, 0.84, 33.12], [-1.9, 6.18, 30.62], [-1.78, 3.04, 30.75], [-4.91, 1.9, 40.88], [-4.91, 5.17, 40.92], [-3.37, 4.07, 38.35], [-6.46, 2.99, 38.36], [-4.91, 1.9, 35.78], [-4.91, 5.16, 35.78], [-3.37, 4.05, 33.23], [-6.47, 2.99, 33.16], [-4.82, 1.98, 30.47], [-4.93, 5.17, 30.8], [-7.99, 4.08, 40.88], [-7.99, 0.81, 40.92], [-6.45, 6.25, 38.35], [-0.3, 5.17, 38.36], [-7.99, 4.08, 35.78], [-7.99, 0.81, 35.78], [-6.43, 6.24, 33.25], [-0.26, 5.2, 33.27], [-7.98, 4.0, 30.45], [-8.05, 0.7, 30.91]], "relaxed_positions_A": [[-2.31, 3.73, 7.89], [-4.62, 5.1, 7.08], [-4.61, 6.47, 9.58], [-2.3, 1.58, 9.67], [-2.31, 3.26, 11.94], [-4.62, 4.9, 11.94], [-4.62, 0.0, 14.25], [-2.31, 1.63, 14.25], [-2.31, 3.26, 16.56], [-4.62, 4.9, 16.56], [-4.62, 0.0, 18.87], [-2.31, 1.63, 18.87], [-2.31, 3.26, 21.18], [-4.62, 4.9, 21.18], [-4.62, 0.0, 23.48], [-2.31, 1.63, 23.48], [-2.27, 3.22, 25.85], [-4.58, 4.89, 25.78], [-4.79, 6.28, 28.21], [-2.38, 1.6, 28.23], [-6.93, 3.73, 7.89], [-9.23, 5.1, 7.08], [-9.22, 6.47, 9.58], [-6.92, 1.58, 9.67], [-6.92, 3.26, 11.94], [0.0, 4.9, 11.94], [0.0, 0.0, 14.25], [-6.92, 1.63, 14.25], [-6.92, 3.26, 16.56], [0.0, 4.9, 16.56], [0.0, 0.0, 18.87], [-6.92, 1.63, 18.87], [-6.92, 3.26, 21.18], [0.0, 4.9, 21.18], [0.0, 0.0, 23.48], [-6.92, 1.63, 23.48], [-6.91, 3.3, 25.74], [0.01, 4.93, 25.8], [-9.09, 6.36, 28.25], [-6.96, 1.89, 28.18], [-1.85, 6.22, 40.77], [-1.85, 2.96, 40.82], [-0.3, 1.87, 38.25], [-3.39, 0.79, 38.25], [-1.84, 6.22, 35.67], [-1.84, 2.96, 35.67], [-0.32, 1.91, 33.21], [-3.42, 0.83, 33.04], [-1.91, 6.14, 30.62], [-1.81, 2.97, 30.81], [-4.92, 1.87, 40.77], [-4.92, 5.13, 40.82], [-3.38, 4.04, 38.25], [-6.47, 2.96, 38.25], [-4.92, 1.87, 35.67], [-4.92, 5.13, 35.67], [-3.39, 4.05, 33.21], [-6.49, 2.92, 33.14], [-4.83, 2.0, 30.47], [-4.93, 5.15, 30.82], [-8.0, 4.05, 40.77], [-8.0, 0.78, 40.82], [-6.46, 6.22, 38.25], [-0.31, 5.14, 38.25], [-8.0, 4.04, 35.67], [-8.0, 0.78, 35.67], [-6.41, 6.22, 33.22], [-0.25, 5.22, 33.21], [-8.0, 3.99, 30.49], [-8.01, 0.71, 30.95]], "largest_force_eV_per_A": 0.016}, "notes_on_the_results": {"warnings": ["r²SCAN inverts InSb's bands, at least with spin–orbit coupling, so its shifts are those of its p and s levels at Γ, which were told apart once beforehand. Its edges are less sure for that.", "The Fermi level has reached r²SCAN's own conduction band, whose carriers hold it back, so the barriers are less sure. The edges are read just behind the relaxed atoms.", "A negative barrier's size isn't reliable, since the edges were corrected after the charge had settled, and the k-mesh misses the band's extremum. It means that there is little or no barrier, and that the other is about the gap."]}, "run_times": ["structure search with the learned potential PET-MAD and D3 (70 atoms): 77 s on 16 vCPUs (Intel Xeon).", "r²SCAN+rVV10 potentials and edges of a bulk crystal in our DFT code (2 atoms): 5 s on 16 vCPUs (AMD EPYC).", "HSE06 band edges of a bulk crystal in our DFT code (2 atoms): 6 s on 16 vCPUs (AMD EPYC).", "r²SCAN+rVV10 relaxation of a slab in our DFT code, 3 runs (30 to 70 atoms): 80 to 396 s each on 16 vCPUs (Intel Xeon).", "r²SCAN+rVV10 single point of a slab in our DFT code, 3 runs (30 to 70 atoms): 66 to 265 s each on 16 vCPUs (Intel Xeon)."]}